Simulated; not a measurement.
{"formula": "Ag3SbF12", "space_group": "P-1", "property": "orbital make-up of the electronic states", "method": {"name": "r²SCAN, with Löwdin's projections of the states", "program": "our DFT code", "known_error": "In our tests on 61 crystals, our DFT code and VASP agreed within 0.05 eV on a centre and 1 point on a share nine times in ten, but another choice of orbitals often changes a share by 10 to 60% of itself, and typically moves a centre by 0.1 eV, or by 0.3 for an early metal's d and 0.7 for a metal's p."}, "notes": ["Our DFT code projects the states on free atoms' orbitals, made orthogonal by Löwdin's method, and our own script averages over energy, so counts and shares are approximate.", "A shell's centre is the mean energy of the middle 80% of its filled states, over all its element's atoms, and its marks are the means around their 10% and 90% points. Its count includes its share of the bonds, so a formally empty shell has one too.", "What a shell has below the lowest energy that is counted, as in the 2s bands of N, O and F, is left out, so its count can be short.", "Energies are from the valence-band top, and states are counted down to −12 eV, or −17 for Sb 5s. A shell may have gaps between its marks, so its centre is a mean and needn't be a level. Weight in a distant band can pull a mark far out, and the centre too.", "The shares of the highest filled and the lowest empty state are means over any states that are degenerate with them. Those within 0.3 eV can differ, since a flatter band nearby can outweigh that state.", "The rest of the states lies in shells that aren't named, such as most elements' outer s, or in no orbital, as between the atoms. Most metals' empty p shells aren't projected on, so their neighbours' counts and shares take in part of that weight.", "These states are calculated without spin–orbit coupling, which would split Sb 5p.", "The remaining notes are on the crystal's structure and ground state.", "r²SCAN can choose the wrong magnetic order, or give one to a crystal that really has none."], "caution": "The crystal's structure or ground state is in some doubt; see the notes after the results.", "values": {"filled_shells": {"Ag 4d": {"electrons_per_atom": 9.2, "centre_eV": -2.83, "lower_mark_eV": -5.5, "upper_mark_eV": -1.0}, "Sb 5s": {"electrons_per_atom": 0.6, "centre_eV": -9.34, "lower_mark_eV": -9.4, "upper_mark_eV": -9.0}, "Sb 5p": {"electrons_per_atom": 0.8, "centre_eV": -6.16, "lower_mark_eV": -6.6, "upper_mark_eV": -4.3}, "F 2p": {"electrons_per_atom": 5.6, "centre_eV": -3.63, "lower_mark_eV": -6.0, "upper_mark_eV": -1.5}}, "shares_within_0.3_eV_of_the_valence_band_top_percent": {"Ag 4d": 54, "F 2p": 43, "the rest": 3}, "shares_within_0.3_eV_of_the_conduction_band_bottom_percent": {"Ag 4d": 58, "F 2p": 36, "the rest": 6}, "shares_of_the_highest_filled_state_percent": {"Ag 4d": 54, "F 2p": 42, "the rest": 4}, "shares_of_the_lowest_empty_state_percent": {"Ag 4d": 61, "F 2p": 31, "Sb 5s": 1, "the rest": 7}}, "structure": {"cell": {"a": 5.321, "b": 5.751, "c": 7.857, "alpha": 80.23, "beta": 84.71, "gamma": 87.17}, "sites": [["Ag", "1a", 0, 0, 0], ["Ag", "1b", 0, 0, 0.5], ["Ag", "1e", 0.5, 0.5, 0], ["Sb", "1h", 0.5, 0.5, 0.5], ["F", "2i", 0.1045, 0.0048, 0.7432], ["F", "2i", 0.186, 0.6654, 0.0718], ["F", "2i", 0.2332, 0.3583, 0.414], ["F", "2i", 0.336, 0.2019, 0.0571], ["F", "2i", 0.2991, 0.5129, 0.708], ["F", "2i", 0.3686, 0.8062, 0.4087]], "relaxed_in": "r²SCAN", "starting_structure": "a guess, made by putting other elements into another crystal's structure, and relaxing or resizing it with learned potentials"}, "ground_state": {"method": "r²SCAN", "program": "our DFT code", "energy_above_hull_meV_per_atom": 2, "magnetic_order": "ferrimagnetic"}, "notes_on_the_results": {"notes": ["The remaining notes are on the crystal's structure and ground state.", "Its opposed Ag moments are equal, as in an antiferromagnet, and it counts as ferrimagnetic only because no symmetry relates their sites.", "Without a U, the gap in r²SCAN of a compound with moments on an open d shell can be several times too narrow."]}, "run_times": {"this_property": ["Our DFT code, r²SCAN single point with density of states (16 atoms, 120 k-points, 770-point k-mesh for the density of states, spin-polarised): 77 s on 16 vCPUs (AMD EPYC)."]}}